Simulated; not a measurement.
{"property": "the energy of A steps against B steps, from triangular islands", "crystal": "fcc Cu", "terrace": "(111)", "island_atoms": 6, "series": ["Triangular islands of Cu on Cu(111), by the island's size", "Triangular islands of 6 atoms on their own metals' close-packed faces, by the metal"], "method": "Plane-wave PAW DFT in VASP 6.6.1, in r²SCAN+rVV10, PBEsol and RPBE, with the dataset Cu (made for PBE), a cutoff of 400 eV and 0.3 eV of first-order Methfessel–Paxton smearing, from which the energies are extrapolated to none. In rVV10, b is 11.95. PBEsol relaxed the atoms, keeping their symmetry, until no force passed 0.008 eV/Å, with rough real-space projectors and 4 k-points in the whole zone. Each method's energy is a single point on that structure, stretched to the method's own bulk lattice, on 9 k-points in PBEsol and as dense a mesh in the others. The runs have no spin. There is no spin–orbit, zero-point or thermal term. No reconstruction was tried, though some real faces and edges have one. Each island lies on a 6×6 slab of 4 layers, whose lower half is held (150 atoms in all). The single points have a dipole correction.", "definitions": "Two equilateral islands of 6 Cu atoms, one layer high and on the crystal's own sites, point opposite ways. One has only A steps, with square microfacets, and the other only B steps, with triangular ones. A positive difference favours B steps. It includes the corners' difference and the islands' interaction with their periodic images, so it only approaches that of long steps. The outline is taken as that of a triangle with the island's area, 10.4 atomic lengths, where an atomic length is the distance between the terrace's nearest neighbours.", "known_errors": "It hasn't been checked against measurements. The slab's thickness and the cell's width weren't varied, so their errors are unknown.", "A_island's_energy_minus_the_B_island's_meV": {"r²SCAN+rVV10": 75, "PBEsol": 66, "RPBE": 51}, "that_for_each_atomic_length_of_outline_meV": {"r²SCAN+rVV10": 7.2, "PBEsol": 6.3, "RPBE": 4.9}, "agreement": "The methods agree on its sign, and their range is 38% of their mean.", "change_in_PBEsol's_difference_on_the_relaxation's_coarser_k_mesh_and_projectors": "+3 meV (5%)", "in_PBEsol": {"atomic_length_ang": 2.524, "A island": {"fall_by_relaxation_eV": 0.18, "mean_bond_within_the_island_ang": 2.447, "mean_height_above_the_clean_terrace_ang": 1.94, "work_function_eV": 4.6, "island's_atoms_ang": ["Cu 1.19 0.68 13.54", "Cu -0.04 -1.43 13.60", "Cu -1.26 -3.55 13.54", "Cu -1.26 0.68 13.60", "Cu -2.48 -1.43 13.60", "Cu -3.71 0.68 13.54"]}, "B island": {"fall_by_relaxation_eV": 0.18, "mean_bond_within_the_island_ang": 2.451, "mean_height_above_the_clean_terrace_ang": 1.93, "work_function_eV": 4.59, "island's_atoms_ang": ["Cu 1.34 0.77 13.53", "Cu 2.56 2.90 13.59", "Cu 3.79 5.01 13.53", "Cu 3.79 0.77 13.59", "Cu 5.01 2.90 13.59", "Cu 6.23 0.77 13.53"]}}, "bulk_lattices_ang": {"r²SCAN+rVV10": {"a": 3.571}, "PBEsol": {"a": 3.57}, "RPBE": {"a": 3.677}}, "run_times": ["r²SCAN+rVV10 fit of a bulk lattice, in VASP (1 atoms): 269 s on 16 vCPUs (AMD EPYC).", "PBEsol fit of a bulk lattice, in VASP (1 atoms): 50 s on 16 vCPUs (AMD EPYC).", "RPBE fit of a bulk lattice, in VASP (1 atoms): 55 s on 16 vCPUs (AMD EPYC).", "PBEsol relaxation of a slab, in VASP (4 atoms): 23 s on 16 vCPUs (Intel Xeon).", "PBEsol relaxation of a slab, in VASP, 2 runs (150 atoms): 2,988 to 3,303 s each on 32 vCPUs (AMD EPYC, Intel Xeon).", "r²SCAN+rVV10 single point of a slab, in VASP, 2 runs (150 atoms): 5,809 to 5,903 s each on 32 vCPUs (AMD EPYC).", "PBEsol single point of a slab, in VASP, 2 runs (150 atoms): 2,973 to 3,323 s each on 32 vCPUs (AMD EPYC).", "RPBE single point of a slab, in VASP, 2 runs (150 atoms): 3,112 to 5,103 s each on 32 vCPUs (AMD EPYC, Intel Xeon)."]}